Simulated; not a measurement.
{"formula": "La2Ni4P3", "space_group": "I-4m2", "property": "orbital make-up of the electronic states", "method": {"name": "r²SCAN, with Löwdin's projections of the states", "program": "our DFT code", "known_error": "In our tests on 61 crystals, our DFT code and VASP agreed within 0.05 eV on a centre and 1 point on a share nine times in ten, but another choice of orbitals often changes a share by 10 to 60% of itself, and typically moves a centre by 0.1 eV, or by 0.3 for an early metal's d and 0.7 for a metal's p."}, "notes": ["Our DFT code projects the states on free atoms' orbitals, made orthogonal by Löwdin's method, and our own script averages over energy, so counts and shares are approximate.", "A shell's centre is the mean energy of the middle 80% of its filled states, over all its element's atoms, and its marks are the means around their 10% and 90% points. Its count includes its share of the bonds, so a formally empty shell has one too.", "Energies are from the Fermi level, and states are counted down to −12 eV, or −17 for La 5d and P 3p. A shell may have gaps between its marks, so its centre is a mean and needn't be a level. Weight in a distant band can pull a mark far out, and the centre too.", "Densities of states are of both spins, and are converged to about 5%, except beside narrow peaks and in dips. Those at the Fermi level are averaged over about 0.1 eV, so beside a steep edge they take in its tail.", "The rest of the states lies in shells that aren't named, such as most elements' outer s, or in no orbital, as between the atoms. Most metals' empty p shells aren't projected on, so their neighbours' counts and shares take in part of that weight.", "The d shell of La is wide enough to take in part of the neighbours' states, so its weight in the filled states and at the Fermi level can be too high.", "The f shell of La is empty in the free atom, so its count is mixed in from other states, and its weight in the filled states and at the Fermi level depends much on the projection."], "values": {"filled_shells": {"La 5d": {"electrons_per_atom": 2.4, "centre_eV": -3.25, "lower_mark_eV": null, "upper_mark_eV": -0.7}, "La 4f": {"electrons_per_atom": 0.2, "centre_eV": -2.13, "lower_mark_eV": -5.2, "upper_mark_eV": -0.5}, "Ni 3d": {"electrons_per_atom": 8.9, "centre_eV": -1.99, "lower_mark_eV": -3.7, "upper_mark_eV": -0.9}, "P 3p": {"electrons_per_atom": 3.8, "centre_eV": -4.26, "lower_mark_eV": -6.8, "upper_mark_eV": -1.4}}, "states_at_the_fermi_level_per_eV_per_atom": 0.28, "mean_states_per_eV_per_atom_in_ranges_from_the_fermi_level": {"−1.5 to 0 eV": 0.87, "−0.3 to 0 eV": 0.3, "0 to 0.3 eV": 0.25, "0 to 1.5 eV": 0.42}, "shares_at_the_fermi_level_percent": {"Ni 3d": 39, "La 5d": 28, "P 3p": 16, "La 4f": 4, "the rest": 13}, "states_at_the_fermi_level_per_eV_per_atom_of_its_element": {"La 5d": 0.36, "La 4f": 0.052, "Ni 3d": 0.24, "P 3p": 0.14}}, "structure": {"cell": {"a": 3.981, "c": 18.55}, "sites": [["La", "4e", 0, 0, 0.1295], ["Ni", "4e", 0, 0, 0.3046], ["Ni", "4f", 0, 0.5, 0.5005], ["P", "2c", 0, 0.5, 0.25], ["P", "4e", 0, 0, 0.4299]], "relaxed_in": "r²SCAN", "starting_structure": "a guess, made by putting other elements into a known structure and scaling its cell"}, "ground_state": {"method": "r²SCAN", "program": "our DFT code", "energy_above_hull_meV_per_atom": 61, "magnetic_order": "none"}, "notes_on_the_results": {"notes": ["Part of La 5d lies far down, among the s bands, which pull its lower mark down to −9.1 eV, so that isn't given as a value.", "Within 1.5 eV of the Fermi level the density of states, per eV and atom and averaged over about 0.1 eV, is highest (2.53) at the lower end of that range. Within 1.5 eV of the Fermi level it is lowest (0.24) at +0.40 eV."]}, "run_times": {"this_property": ["Our DFT code, r²SCAN single point with density of states (9 atoms, 9×9×9 k-mesh, 17×17×17 k-mesh for the density of states): 42 s on 16 vCPUs (AMD EPYC)."]}}